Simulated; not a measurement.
{"reaction": "ScBr3 + PH3 → Sc(PH2)Br2 + HBr", "what": "Protolysis in the gas: the PH2 of PH3 takes the place of Br on Sc, and that leaves with its H.", "about": "One reaction of two uncharged molecules in the gas. The first is a precursor for atomic layer or chemical vapour deposition, a fragment of one or the product of its earlier exchanges, and the other a co-reactant, etchant, by-product or radical that it may meet. Such reactions run where doses overlap, and are only analogues of those on a surface. The reaction was listed by rule, so the same pair may react faster in another way, and its molecules may never have been made. Each is taken as a monomer, though some, such as BH3 and many of Al's, dimerise. Formulas show which atoms are joined, and no multiple bonds.", "method": {"program": "PySCF 2.15.1, in Gaussian basis sets with density fitting. Elements beyond Kr have scalar-relativistic core potentials, and lighter ones no relativity.", "search": "The learned potential OrbMol-v2 searched each molecule's shapes, conformers and spins. It sought the path from random guesses with the bonds half made, and by drawing the free molecules together, and followed each saddle down on both sides. Isomers of one complex are taken to interconvert freely.", "structures": "The lowest few forms of each molecule and the lowest path's saddles were relaxed in ωB97X-D3(BJ), in def2-TZVP with def2-SVP on C and H. So were that path's intermediates, and the reactants' complex and the deepest one where the potential binds them by over 34 kJ/mol, in one whole spin. That functional also gave the harmonic vibrations (by finite differences), the dipoles, the Mayer bond orders and the Hirshfeld charges, whose free atoms are spherical, spin-restricted Hartree–Fock ones.", "energies": "Single points on those structures in def2-TZVPD, with no counterpoise correction. ωB97M-V is the main method, and each molecule has the spin that is lowest in it. Open shells are unrestricted, and so is a singlet saddle, pair's complex or molecule with a partly filled d shell, where ωB97X-D3(BJ) finds that lower. Those states were tested for stability only in that functional, from which the others start. The d⁰ molecules of Cr, Ru and Os were tested too, unless a doubt says otherwise, but are taken as open shells only where all four functionals prefer that by 8 kJ/mol or more, since exact exchange favours it. Other singlet molecules are restricted and untested. r²SCAN has no exact exchange, and usually puts barriers too low. Spin–orbit coupling is left out, but for the levels of free O, OH and halogen atoms, which are from separate first-order PBE0 runs in our DFT code.", "CCSD(T)": "On restricted Hartree–Fock orbitals with a frozen core, in def2-TZVPP, plus MP2's change on going to def2-QZVPP. It isn't extrapolated to a complete basis. Transition metals' outer s and p shells, and the d shells of Ga to Br and In to I, are correlated in these valence bases with no counterpoise correction, which overbinds their saddles and complexes (by up to 26 kJ/mol, or 39%, in a few tests in MP2).", "thermal_terms": "Ideal gases at 1 bar, of rigid rotors with unscaled harmonic vibrations, each in one conformer. The entropy of modes under about 100 cm⁻¹ is damped by Grimme's formula. All the methods share these terms.", "rates": "Transition-state theory from the free reactants over each saddle, with Eckart's tunnelling. That is in series with their meeting, as hard spheres 5 Å across, and with the products' parting, by detailed balance with such a meeting (or for a single product, with its falling apart at kT/h). They're forward rates, in the limit of high pressure, with any complex in a steady state. An error of 10 kJ/mol changes one eightfold at 300 °C. The shared entropies' error can be tenfold too, and isn't in the spread."}, "known_errors": ["Against measurements on small molecules, ωB97M-V missed three of our five marks. Its reaction enthalpies are off by 7 kJ/mol on average (8%) in 27 cases with no transition metal, which passed, and by 20 (24%) in 14 with one, which missed. Its 16 rates of abstraction are off threefold on average, which passed. Its 12 other rates are off twentyfold, and their changes between like cases by 106%, which missed. The worst are its only two of transition metals: Ti(NMe2)4 with NH3 is ten million times too slow, for no known reason, and Fe(CO)4 with H2, which changes spin, 20,000 times too fast. Its 20 activation energies are off by 7 kJ/mol (42%), which missed. In that order CCSD(T), which lacks that Ti case, is off by 6%, 16%, elevenfold, eightfold and 21%. Four more cases have no calculated rate. Nearly all the rates are of silanes and germanes, and none is of Mo, W, Ru, Rh or Ir, nor of an exchange between centres, a silylation, an addition to an oxo or a transfer of O.", "In 47 random cases with a rate, most of them small, a separate search from other random starts gave one over ten times higher in 1 (2%), by 300,000 times, and over ten times lower in 2.", "DFT refines only the potential's lowest saddle for a stage, unless that fails. "], "molecules": {"ScBr3": {"spin": "singlet", "reacting_bonds": ["Sc–Br 2.41 Å, order 1.12"], "charges_e": ["Sc +0.59"], "dipole_D": 0.01, "symmetry_number": 6}, "PH3": {"spin": "singlet", "reacting_bonds": ["H–P 1.42 Å, order 0.98"], "dipole_D": 0.72, "symmetry_number": 3}, "Sc(PH2)Br2": {"spin": "singlet", "reacting_bonds": ["Sc–P 2.48 Å, order 1.09"], "charges_e": ["Sc +0.58"], "dipole_D": 0.71, "symmetry_number": 1}, "HBr": {"spin": "singlet", "reacting_bonds": ["H–Br 1.42 Å, order 0.99"], "dipole_D": 0.95, "symmetry_number": 1}}, "reaction_enthalpy_at_298_K_kJ_mol": {"ωB97M-V": 155.9, "PW6B95-D3(BJ)": 156.7, "PBE0-D3(BJ)": 151.8, "r²SCAN-D4": 156.9, "CCSD(T)": 159.5, "range": "7.7 kJ/mol, 5% of their mean size", "signs": "agree"}, "of_which_zero_point_kJ_mol": -8.4, "reaction_entropy_at_298_K_J_mol_K": 23.6, "ωB97M-V_reaction_free_energy_at_1_bar_kJ_mol": {"100 °C": 147.2, "200 °C": 144.7, "300 °C": 141.9, "400 °C": 139.1}, "paths": [{"whole_spin": "singlet", "tries": 64, "path": "The lowest found. A lower one may exist.", "stages": [{"no_barrier": "On the potential the free products can fall together into the reactants' complex with no barrier. ωB97X-D3(BJ) single points at 23 places on that approach, from +1 to -287 kJ/mol over those molecules in their lowest spins, show none over 4 kJ/mol, though one between two of them wouldn't show, and that functional and basis tend to bind more than ωB97M-V does."}], "lowest_complexes_found": [{"what": "the reactants' complex", "enthalpy_over_the_free_reactants_at_298_K_kJ_mol": {"ωB97M-V": -88.9, "PW6B95-D3(BJ)": -91.0, "PBE0-D3(BJ)": -97.1, "r²SCAN-D4": -92.5, "range": "8.2 kJ/mol, 9% of their mean size", "signs": "agree"}, "entropy_at_298_K_J_mol_K": -138.8, "parting": ["Sc–Br 2.43 Å, order 1.04", "H–P 1.41 Å, order 0.96"], "forming": ["Sc–P 2.66 Å, order 0.53", "H–Br 4.03 Å, order 0.00"], "charge_on_the_first_reactants_atoms_e": -0.3}]}], "rates": {"no_saddle": "The methods enter only by the reaction's free energy, so their agreement says nothing of the rate's error.", "°C": [100, 200, 300, 400], "log10_rate_constant_cm3_per_molecule_and_s": {"ωB97M-V": [-30.2, -25.5, -22.4, -20.2], "PW6B95-D3(BJ)": [-30.3, -25.6, -22.5, -20.3], "PBE0-D3(BJ)": [-29.6, -25.0, -22.0, -19.9], "r²SCAN-D4": [-30.3, -25.6, -22.5, -20.3], "CCSD(T)": [-30.6, -25.9, -22.7, -20.5], "range": [1.0, 0.9, 0.7, 0.6]}, "ωB97M-V_log10_chance_per_collision": [-20.8, -16.1, -13.1, -10.9], "ωB97M-V_limited_at_300_°C_by": "the products' parting, so this is only a ceiling, and the need to line up can make the real rate far lower"}, "run_times": ["search over shapes, conformers and spins, with the learned potential OrbMol-v2, 4 runs (2 to 6 atoms): 14 to 36 s each on 4 vCPUs (AMD EPYC, Intel Xeon).", "ωB97X-D3(BJ) relaxations and vibrations, and single points in four functionals, in PySCF, 2 runs (4 to 6 atoms): 132 to 342 s each on 8 vCPUs (AMD EPYC).", "ωB97X-D3(BJ) relaxations and vibrations, and single points in four functionals, in PySCF, 2 runs (2 to 4 atoms): 10 to 21 s each on 4 vCPUs (AMD EPYC).", "search for a reaction's path, with the learned potential OrbMol-v2 (8 atoms): 161 s on 16 vCPUs (AMD EPYC).", "ωB97X-D3(BJ) single points along a path, in PySCF (8 atoms): 370 s on 8 vCPUs (AMD EPYC).", "ωB97X-D3(BJ) relaxation of a complex, its vibrations, and single points in four functionals, in PySCF (8 atoms): 775 s on 8 vCPUs (AMD EPYC).", "CCSD(T) in a triple-zeta basis, and MP2 in that and a quadruple-zeta one, in PySCF, 2 runs (4 to 6 atoms): 346 to 529 s each on 8 vCPUs (AMD EPYC).", "CCSD(T) in a triple-zeta basis, and MP2 in that and a quadruple-zeta one, in PySCF, 2 runs (2 to 4 atoms): 6 to 7 s each on 4 vCPUs (AMD EPYC)."]}